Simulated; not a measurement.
{"formula": "Ba3Bi(BO3)3", "space_group": "R-3", "property": "band gap", "method": {"name": "HSE06, without phonons or spin–orbit coupling, but for the values that name the coupling", "program": "dft", "known_error": "In our tests on 56 compounds of Tl, Pb or Bi, HSE06 without spin–orbit coupling missed the measured gap by 0.5 eV on average, and was usually too wide."}, "notes": ["HSE06's band edges were sought on its k-mesh, at points where the ground state's bands lie at or near their edges, and where its own levels pointed to a narrower gap. So a place that symmetry doesn't fix is usually taken from those bands, and is only rough.", "The change that spin–orbit coupling makes to the gap is from HSE06 made self-consistent with it.", "In our tests on 16 gaps under 4 eV, HSE06 with the coupling was 0.2 eV narrower than measured on average, and it can be 1 eV narrower in an ionic crystal.", "Coordinates of k are in the reciprocal axes of the conventional cell."], "structure": {"cell": {"a": 12.983, "c": 9.657}, "sites": [["Ba", "18f", 0.0394, 0.4667, 0.3074], ["Bi", "3a", 0, 0, 0], ["Bi", "3b", 0, 0, 0.5], ["B", "18f", 0.0576, 0.1968, 0.2381], ["O", "18f", 0.0058, 0.2569, 0.1839], ["O", "18f", 0.0386, 0.879, 0.1554], ["O", "18f", 0.0535, 0.1775, 0.3804]], "relaxed_in": "r²SCAN", "starting_structure": "a guess, made by putting other elements into another crystal's structure, and relaxing or resizing it with learned potentials"}, "values": {"band_gap_eV": 4.63, "gap_type": "indirect, but nearly direct", "valence_top_at": "near k = (0.99, −0.95, 0.07)", "conduction_bottom_at": "zone-boundary point k = (0.5, 0.5, 0)", "least_direct_gap_eV": 4.65, "least_direct_gap_at": "zone-boundary point k = (0.5, 0.5, 0)", "band_gap_with_spin_orbit_eV": 3.89, "least_direct_gap_with_spin_orbit_eV": 3.91}, "ground_state": {"method": "r²SCAN", "program": "dft", "energy_above_hull_meV_per_atom": 0, "band_gap_eV": 3.82, "band_gap_with_spin_orbit_eV": 3.14, "magnetic_order": "none"}, "notes_on_the_results": {"notes": ["At their nearest, the two edges' k-points lie 0.26 Å⁻¹ apart."]}, "run_times": {"this_property": ["HSE06 single point with band energies, 2 runs (32 atoms): 29 s (2×2×2 k-mesh, bands at 2 k-points) and 61 s (3×3×3 k-mesh, bands at 4 k-points) on 16 vCPUs (AMD EPYC).", "HSE06+SOC single point with band energies (32 atoms, 2×2×2 k-mesh, bands at 2 k-points): 2.1 min on 32 vCPUs (AMD EPYC).", "Together these used 91 vCPU-minutes."]}}